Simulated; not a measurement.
{"material": "P6₃/mmc Cr₂AlC(0001) on P4/nmm NdSF(001)", "family": "metals on semiconductors and insulators", "design": {"substrate": "NdSF", "film": "Cr2AlC", "fit": 1}, "method": "One abrupt interface between two stoichiometric slabs in vacuum, at 0 K, with the film strained to the substrate. Indices are on the axes of each space group's standard setting. Each crystal was relaxed beforehand in r²SCAN+rVV10 in VASP. The learned potential PET-MAD ranked its faces and endings, and with D3 chose the arrangement, and but for magnetic metals and some other magnets set the film's thinning and inner displacements and each slab's far face, which DFT holds as they are. r²SCAN+rVV10 in our DFT code (PAW, 480 eV, dipole correction) relaxed up to 6 Å on each side of the interface, and the same atoms of each slab alone, for up to three pairs of endings. The values are those of the pair with the highest work of separation less the cost of its two cuts, which is the potential's less what the bare slabs gain in DFT. Band edges are those of the unstrained bulk crystals in HSE06, plus any spin–orbit shift from r²SCAN in VASP, lined up by the atoms' potentials in each slab's middle, and followed to the interface along any field there.", "check_against_measurements": {"summary": "The barriers were compared with published measurements on 249 pairs, whatever face was measured and with a pair's two barriers related by its measured gap, and were 0.45 eV off for electrons and 0.53 for holes (root mean square), with the largest misses on wide gaps. Their differences between two substrates under one metal beat predicting none, though for electrons only narrowly without the gaps of over 5 eV, but those between two metals on one substrate didn't: they were 0.44 eV off against 0.38, though 70% of those measured at 0.2 eV or more had the right sign. The works were compared with those of 62 pairs, mostly from liquid drops on ceramics or glass and then raised by 28% (the median by which the solid metals' calculated surface energies exceed their liquids' measured surface tensions), and were 0.76 J/m² too high on average, most of all on nitrides, SiC and diamond, and their differences were worse than predicting none (1.04 against 0.54 J/m²). The dipole is unchecked. Where two metals' barriers were calculated to differ by 0.65 eV or more, the measured difference was typically a third of that, so a ranking of metals is the calculation's, and may not hold in real contacts. The 25 electron barriers that were calculated at 0.6 eV or less, with 1.5 eV or more for holes, were 0.5 eV too low on average. About a fifth of the library was added after this comparison: most of its magnets, ordered alloys and semimetals, every crystal of over 24 atoms, and those with Pr, Nd or a noble gas. Eleven electron barriers with those metals, seven of them Cr's, were then 0.77 eV off, or 0.43 without Cr on BN, which was 2.2 eV too low. Three more were stopped unfinished.", "properties": {"electron barrier": {"bar": "missed, with an error in a change of substrate of 0.63 eV, against a bar of 0.40 and 1.31 for predicting no change", "least_change_taken_as_resolved": "0.65 eV"}, "hole barrier": {"bar": "missed, with an error in a change of substrate of 0.80 eV, against a bar of 0.40 and 1.71 for predicting no change", "least_change_taken_as_resolved": "0.8 eV"}}, "failed": {"a barrier's change between two metals on one substrate": "an error of 0.44 eV, against a bar of 0.40 and 0.38 for predicting no change", "work of separation": "an error in a change of 1.04 J/m², against a bar of 0.45 and 0.54 for predicting no change"}}, "known_limit": "Against measurements of liquid metals on crystals with a gap, this method's works of separation did worse than predicting no change. They are those of ideal, clean faces, and can be many times the measured ones, above all on diamond, SiC and nitrides.", "warnings": ["Cr₂AlC is taken to have no magnetic order, and so has no spin here, whether or not r²SCAN would give it a moment.", "The 4f electrons of Nd are held in the core, as for a trivalent atom, by pslibrary's PAW files with an added f projector that was set by agreement with VASP.", "In real NdSF, 4f levels can lie inside this gap, which may then be narrower, and neither code has them.", "Nothing tests how far the two crystals would react in time, or whether this interface could be grown. Other faces, endings or oxygen contents can give very different values."], "caution": "Some of these results are doubtful; see the notes after them.", "substrate": {"formula": "NdSF", "space_group": "P4/nmm", "lattice_lengths_A": [3.932, 3.932, 6.899], "face": "(001)", "cells_in_the_ending": 1, "outer_planes_before_relaxing": "S, Nd at 0.9 Å, F₂ at 2.4 Å", "on_the_relaxed_bare_face": "each element's outermost atom lies at a depth of 0.0 Å for S, 0.9 Å for Nd and 2.5 Å for F", "hse06_gap_eV": 2.05, "r2scan_rvv10_gap_without_spin_orbit_coupling_eV": 1.61, "spin_orbit_coupling_included": true, "bare_ionisation_energy_eV": 6.93, "bare_electron_affinity_eV": 4.88}, "film": {"formula": "Cr2AlC", "space_group": "P6_3/mmc", "lattice_lengths_A": [2.824, 2.824, 12.603], "face": "(0001)", "cells_in_the_ending": 1, "outer_planes_before_relaxing": "Cr, C at 1.1 Å, Cr at 2.1 Å", "on_the_relaxed_bare_face": "each element's outermost atom lies at a depth of 0.0 Å for Cr, 1.0 Å for C and 4.2 Å for Al", "note": "The lattice lengths are the unstrained crystal's, and the bare levels the strained film's.", "bare_work_function_eV": 4.76}, "fit": "16 cells of Cr₂AlC(0001) on 7 of NdSF(001), with [11-20] along [110], in 108.2 Å² and 254 atoms; the film is strained by −0.5% and −1.6% in the plane and +0.4% along its normal", "values": {"electron_barrier_eV": -0.15, "hole_barrier_eV": 2.21, "work_of_separation_J_per_m2": 2.34, "shortest_distance_across_A": 2.28, "interface_dipole_eV": 0.04}, "standard_errors": {"electron_barrier_eV": 0.2, "hole_barrier_eV": 0.2, "interface_dipole_eV": 0.2}, "definitions": {"electron_barrier_eV": "The substrate's conduction edge less the Fermi level.", "hole_barrier_eV": "The Fermi level less the substrate's valence edge.", "work_of_separation_J_per_m2": "The energy to part the interface into two relaxed slabs, with the film still strained.", "shortest_distance_across_A": "The shortest distance between an atom of the substrate and one of the film.", "interface_dipole_eV": "How far joining raises the film's levels against the substrate's, from where a common vacuum level puts them.", "standard_errors": "Rough allowances for tied endings, a field in a slab, charge in r²SCAN's bands or a semimetal's gap on the k-mesh. They aren't statistical, and leave out the method's own error."}, "search": ["the learned potential PET-MAD, with D3's dispersion, relaxed 32 placings of 2 pairs of endings, and has a work of separation of 2.09 J/m² for this one", "NdSF ends, before relaxing and in one cell of its face, in S, Nd at 0.9 Å, F₂ at 2.4 Å", "Cr₂AlC ends, before relaxing and in one cell of its face, in Cr, C at 1.1 Å, Cr at 2.1 Å", "the potential has no spin, and was given La in place of Nd"], "other_endings": ["in the same DFT with Cr₂AlC ending in Al, Cr at 2.1 Å, which ranks 1.23 J/m² behind: electron barrier −0.29 eV, hole barrier 2.35 eV, dipole −0.09 eV and work of separation 1.05 J/m², with a bare work function of 4.49 eV for Cr₂AlC and Al–S nearest across (its joined cell's furthest atom, of S, moved 0.24 Å; less sure, for charge in r²SCAN's own bands and a negative barrier)"], "bonding": "shortest distance across 2.28 Å (Cr–S, the film's atom first); contacts within 1.17 times their covalent radii and 0.7 Å of both atoms' shortest: Cr–S 13.9 per nm² at 2.28–2.48 Å, Cr–Nd 0.9 per nm² at 2.99 Å", "structure": {"cell_A": [[3.932, 3.932, 0.0], [-15.728, 11.796, 0.0], [0.0, 0.0, 46.08]], "symbols": "S Nd F F Nd S S Nd F F Nd S S Nd F F Nd S S Nd F F Nd S S Nd F F Nd S S Nd F F Nd S S Nd F F Nd S S Nd F F Nd S S Nd F F Nd S S Nd F F Nd S S Nd F F Nd S S Nd F F Nd S S Nd F F Nd S S Nd F F Nd S S Nd F F Nd S S Nd F F Nd S S Nd F F Nd S S Nd F F Nd S S Nd F F Nd S S Nd F F Nd S S Nd F F Nd S Al Cr C Cr Al Cr C Cr Al Cr C Cr Al Cr C Cr Al Cr C Cr Al Cr C Cr Al Cr C Cr Al Cr C Cr Al Cr C Cr Al Cr C Cr Al Cr C Cr Al Cr C Cr Al Cr C Cr Al Cr C Cr Al Cr C Cr Al Cr C Cr Al Cr C Cr Al Cr C Cr Al Cr C Cr Al Cr C Cr Al Cr C Cr Al Cr C Cr Al Cr C Cr Al Cr C Cr Al Cr C Cr Al Cr C Cr Al Cr C Cr Al Cr C Cr Al Cr C Cr Al Cr C Cr Al Cr C Cr Al Cr C Cr", "substrate_atoms": 126, "positions_from_the_learned_potential_A": [[-9.83, 11.8, 7.07], [-11.79, 13.76, 8.02], [-11.79, 11.79, 9.68], [-9.83, 13.76, 9.68], [-9.83, 11.79, 11.32], [-11.8, 13.76, 12.22], [-9.83, 11.8, 14.27], [-11.8, 13.76, 15.12], [-11.8, 11.8, 16.69], [-9.83, 13.76, 16.69], [-9.83, 11.8, 18.27], [-11.8, 13.76, 19.12], [-9.83, 11.8, 21.17], [-11.8, 13.76, 22.02], [-11.78, 11.8, 23.72], [-9.83, 13.74, 23.72], [-9.77, 11.74, 25.25], [-11.6, 13.57, 26.54], [-5.89, 7.86, 7.07], [-7.86, 9.82, 8.02], [-7.86, 7.86, 9.68], [-5.89, 9.83, 9.68], [-5.9, 7.86, 11.32], [-7.86, 9.83, 12.22], [-5.9, 7.86, 14.27], [-7.86, 9.83, 15.12], [-7.86, 7.86, 16.69], [-5.9, 9.83, 16.69], [-5.9, 7.86, 18.27], [-7.86, 9.83, 19.12], [-5.9, 7.86, 21.17], [-7.86, 9.82, 22.0], [-7.86, 7.86, 23.76], [-5.89, 9.83, 23.76], [-5.91, 7.88, 25.3], [-7.91, 9.88, 26.48], [-9.83, 7.86, 7.07], [-11.79, 9.82, 8.02], [-7.86, 11.79, 9.68], [-9.83, 9.83, 9.68], [-9.83, 7.86, 11.32], [-11.8, 9.83, 12.22], [-9.83, 7.86, 14.27], [-11.8, 9.83, 15.12], [-7.86, 11.8, 16.69], [-9.83, 9.83, 16.69], [-9.83, 7.86, 18.27], [-11.8, 9.83, 19.12], [-9.83, 7.86, 21.17], [-11.8, 9.83, 22.02], [-7.82, 11.75, 23.71], [-9.79, 9.79, 23.7], [-9.81, 7.84, 25.32], [-11.75, 9.79, 26.19], [-1.96, 3.93, 7.07], [-3.93, 5.89, 8.02], [-3.93, 3.93, 9.68], [-1.96, 5.89, 9.68], [-1.97, 3.93, 11.32], [-3.93, 5.9, 12.22], [-1.97, 3.93, 14.27], [-3.93, 5.9, 15.12], [-3.93, 3.93, 16.69], [-1.97, 5.9, 16.69], [-1.97, 3.93, 18.27], [-3.93, 5.9, 19.12], [-1.97, 3.93, 21.17], [-3.93, 5.89, 22.02], [-3.95, 3.92, 23.72], [-1.96, 5.92, 23.72], [-1.99, 3.96, 25.31], [-3.98, 5.94, 26.18], [-1.96, 7.86, 7.07], [-3.93, 9.82, 8.02], [-3.93, 7.86, 9.68], [-5.89, 5.89, 9.68], [-1.97, 7.86, 11.32], [-7.86, 5.9, 12.22], [-1.97, 7.86, 14.27], [-7.86, 5.9, 15.12], [-3.93, 7.86, 16.69], [-5.9, 5.9, 16.69], [-1.97, 7.86, 18.27], [-7.86, 5.9, 19.12], [-1.97, 7.86, 21.17], [-3.94, 9.83, 22.0], [-3.97, 7.9, 23.7], [-5.93, 5.93, 23.7], [-2.02, 7.92, 25.26], [-3.88, 9.78, 26.47], [-13.76, 11.8, 7.07], [0.01, 1.96, 8.02], [-15.72, 11.79, 9.68], [-13.76, 13.76, 9.68], [-13.76, 11.79, 11.32], [0.0, 1.97, 12.22], [-13.76, 11.8, 14.27], [0.0, 1.97, 15.12], [0.0, 0.0, 16.69], [1.97, 1.97, 16.69], [-13.76, 11.8, 18.27], [0.0, 1.97, 19.12], [-13.76, 11.8, 21.17], [0.0, 1.96, 22.06], [-11.79, 15.66, 23.75], [-13.69, 13.76, 23.76], [-13.73, 11.77, 25.32], [0.0, 1.97, 26.01], [1.97, 3.93, 7.07], [0.01, 5.89, 8.02], [0.01, 3.93, 9.68], [-1.96, 1.96, 9.68], [1.97, 3.93, 11.32], [0.0, 5.9, 12.22], [1.97, 3.93, 14.27], [0.0, 5.9, 15.12], [0.0, 3.93, 16.69], [-1.97, 1.97, 16.69], [1.97, 3.93, 18.27], [0.0, 5.9, 19.12], [1.97, 3.93, 21.17], [0.0, 5.89, 22.02], [0.0, 4.0, 23.75], [-2.03, 1.97, 23.75], [1.96, 3.94, 25.39], [-0.18, 6.08, 26.52], [-10.72, 10.73, 39.01], [-12.28, 10.31, 36.83], [-11.87, 11.87, 35.76], [-10.72, 10.73, 34.67], [-12.28, 10.32, 32.56], [-10.72, 10.72, 30.44], [-11.89, 11.88, 29.4], [-12.27, 10.31, 28.33], [-8.02, 9.99, 39.01], [-9.57, 9.58, 36.83], [-9.16, 11.13, 35.76], [-8.02, 9.99, 34.67], [-9.58, 9.59, 32.55], [-8.04, 10.02, 30.43], [-9.2, 11.17, 29.33], [-9.52, 9.6, 28.26], [-8.76, 12.69, 39.01], [-10.31, 12.28, 36.83], [-9.9, 13.84, 35.76], [-8.76, 12.69, 34.67], [-10.31, 12.28, 32.56], [-8.75, 12.69, 30.44], [-9.91, 13.86, 29.39], [-10.4, 12.38, 28.32], [-9.98, 8.02, 39.01], [-7.61, 11.54, 36.83], [-11.13, 9.17, 35.76], [-9.98, 8.02, 34.67], [-7.61, 11.55, 32.55], [-10.0, 8.05, 30.43], [-11.12, 9.17, 29.33], [-7.63, 11.49, 28.26], [-7.28, 7.29, 39.01], [-8.84, 6.87, 36.83], [-8.43, 8.43, 35.76], [-7.28, 7.29, 34.67], [-8.84, 6.88, 32.55], [-7.26, 7.3, 30.45], [-8.43, 8.43, 29.36], [-8.81, 6.85, 28.32], [-4.58, 6.55, 39.01], [-6.13, 6.13, 36.83], [-5.72, 7.69, 35.76], [-4.58, 6.55, 34.67], [-6.13, 6.14, 32.55], [-4.57, 6.55, 30.41], [-5.71, 7.69, 29.31], [-6.18, 6.11, 28.26], [-1.87, 5.81, 39.01], [-3.43, 5.4, 36.83], [-3.02, 6.96, 35.76], [-1.88, 5.81, 34.67], [-3.44, 5.41, 32.57], [-1.9, 5.8, 30.48], [-3.0, 6.96, 29.32], [-3.41, 5.39, 28.3], [-5.32, 9.25, 39.01], [-6.87, 8.84, 36.83], [-6.46, 10.4, 35.76], [-5.32, 9.25, 34.67], [-6.88, 8.85, 32.55], [-5.32, 9.23, 30.45], [-6.46, 10.4, 29.36], [-6.89, 8.87, 28.3], [-2.61, 8.51, 39.01], [-4.17, 8.1, 36.83], [-3.76, 9.66, 35.76], [-2.61, 8.51, 34.67], [-4.17, 8.11, 32.55], [-2.58, 8.5, 30.44], [-3.75, 9.65, 29.43], [-4.14, 8.16, 28.26], [-3.84, 3.85, 39.01], [-1.46, 7.36, 36.83], [-4.99, 4.99, 35.76], [-3.84, 3.84, 34.67], [-1.47, 7.37, 32.57], [-3.82, 3.88, 30.48], [-4.98, 4.98, 29.32], [-1.38, 7.29, 28.33], [-1.14, 3.11, 39.01], [-2.69, 2.69, 36.83], [-2.28, 4.25, 35.76], [-1.14, 3.11, 34.67], [-2.7, 2.71, 32.58], [-1.14, 3.11, 30.46], [-2.27, 4.25, 29.35], [-2.74, 2.66, 28.34], [1.57, 2.37, 39.01], [0.01, 1.96, 36.83], [0.42, 3.52, 35.76], [1.57, 2.37, 34.67], [0.0, 1.97, 32.59], [1.54, 2.35, 30.49], [0.41, 3.51, 29.39], [0.02, 1.96, 28.26], [0.83, 5.07, 39.01], [-0.73, 4.66, 36.83], [-0.32, 6.22, 35.76], [0.83, 5.07, 34.67], [-0.74, 4.67, 32.58], [0.84, 5.07, 30.52], [-0.3, 6.21, 29.51], [-0.68, 4.72, 28.34], [-0.4, 0.4, 39.01], [1.98, 3.92, 36.83], [-1.55, 1.55, 35.76], [-0.4, 0.4, 34.67], [1.98, 3.93, 32.58], [-0.38, 0.44, 30.49], [-1.54, 1.56, 29.39], [1.98, 3.93, 28.44], [-13.42, 11.46, 39.01], [-11.05, 14.98, 36.83], [-14.57, 12.61, 35.76], [-13.43, 11.46, 34.67], [-11.05, 14.99, 32.58], [-13.45, 11.49, 30.47], [-14.58, 12.62, 29.35], [-11.1, 14.95, 28.34], [-11.46, 13.43, 39.01], [-13.01, 13.02, 36.83], [-12.61, 14.57, 35.76], [-11.46, 13.43, 34.67], [-13.02, 13.02, 32.58], [-11.46, 13.44, 30.51], [-12.62, 14.59, 29.47], [-12.98, 13.07, 28.34]], "relaxed_positions_A": [[-9.83, 11.8, 7.07], [-11.79, 13.76, 8.02], [-11.79, 11.79, 9.68], [-9.83, 13.76, 9.68], [-9.83, 11.79, 11.32], [-11.8, 13.76, 12.22], [-9.83, 11.8, 14.27], [-11.8, 13.76, 15.12], [-11.8, 11.8, 16.69], [-9.83, 13.76, 16.69], [-9.83, 11.8, 18.27], [-11.8, 13.76, 19.12], [-9.83, 11.8, 21.17], [-11.8, 13.77, 21.99], [-11.78, 11.83, 23.58], [-9.86, 13.75, 23.58], [-9.77, 11.74, 25.05], [-11.56, 13.53, 26.35], [-5.89, 7.86, 7.07], [-7.86, 9.82, 8.02], [-7.86, 7.86, 9.68], [-5.89, 9.83, 9.68], [-5.9, 7.86, 11.32], [-7.86, 9.83, 12.22], [-5.9, 7.86, 14.27], [-7.86, 9.83, 15.12], [-7.86, 7.86, 16.69], [-5.9, 9.83, 16.69], [-5.9, 7.86, 18.27], [-7.86, 9.83, 19.12], [-5.9, 7.86, 21.17], [-7.85, 9.82, 21.97], [-7.87, 7.87, 23.7], [-5.9, 9.83, 23.7], [-5.88, 7.85, 25.14], [-7.91, 9.88, 26.28], [-9.83, 7.86, 7.07], [-11.79, 9.82, 8.02], [-7.86, 11.79, 9.68], [-9.83, 9.83, 9.68], [-9.83, 7.86, 11.32], [-11.8, 9.83, 12.22], [-9.83, 7.86, 14.27], [-11.8, 9.83, 15.12], [-7.86, 11.8, 16.69], [-9.83, 9.83, 16.69], [-9.83, 7.86, 18.27], [-11.8, 9.83, 19.12], [-9.83, 7.86, 21.17], [-11.8, 9.84, 21.98], [-7.82, 11.74, 23.59], [-9.78, 9.78, 23.59], [-9.86, 7.89, 25.18], [-11.82, 9.86, 25.87], [-1.96, 3.93, 7.07], [-3.93, 5.89, 8.02], [-3.93, 3.93, 9.68], [-1.96, 5.89, 9.68], [-1.97, 3.93, 11.32], [-3.93, 5.9, 12.22], [-1.97, 3.93, 14.27], [-3.93, 5.9, 15.12], [-3.93, 3.93, 16.69], [-1.97, 5.9, 16.69], [-1.97, 3.93, 18.27], [-3.93, 5.9, 19.12], [-1.97, 3.93, 21.17], [-3.93, 5.89, 21.98], [-3.95, 3.91, 23.58], [-1.94, 5.92, 23.58], [-1.99, 3.95, 25.11], [-3.93, 5.89, 25.89], [-1.96, 7.86, 7.07], [-3.93, 9.82, 8.02], [-3.93, 7.86, 9.68], [-5.89, 5.89, 9.68], [-1.97, 7.86, 11.32], [-7.86, 5.9, 12.22], [-1.97, 7.86, 14.27], [-7.86, 5.9, 15.12], [-3.93, 7.86, 16.69], [-5.9, 5.9, 16.69], [-1.97, 7.86, 18.27], [-7.86, 5.9, 19.12], [-1.97, 7.86, 21.17], [-3.94, 9.84, 21.97], [-3.97, 7.92, 23.59], [-5.95, 5.93, 23.59], [-2.02, 7.91, 25.07], [-3.87, 9.77, 26.27], [-13.76, 11.8, 7.07], [0.01, 1.96, 8.02], [-15.72, 11.79, 9.68], [-13.76, 13.76, 9.68], [-13.76, 11.79, 11.32], [0.0, 1.97, 12.22], [-13.76, 11.8, 14.27], [0.0, 1.97, 15.12], [0.0, 0.0, 16.69], [1.97, 1.97, 16.69], [-13.76, 11.8, 18.27], [0.0, 1.97, 19.12], [-13.76, 11.8, 21.17], [-0.0, 1.97, 22.04], [-11.8, 15.65, 23.66], [-13.68, 13.76, 23.66], [-13.76, 11.8, 25.14], [-0.02, 1.99, 25.82], [1.97, 3.93, 7.07], [0.01, 5.89, 8.02], [0.01, 3.93, 9.68], [-1.96, 1.96, 9.68], [1.97, 3.93, 11.32], [0.0, 5.9, 12.22], [1.97, 3.93, 14.27], [0.0, 5.9, 15.12], [0.0, 3.93, 16.69], [-1.97, 1.97, 16.69], [1.97, 3.93, 18.27], [0.0, 5.9, 19.12], [1.97, 3.93, 21.17], [0.0, 5.9, 21.98], [-0.01, 4.02, 23.64], [-2.05, 1.97, 23.64], [1.95, 3.95, 25.28], [-0.19, 6.1, 26.32], [-10.71, 10.71, 38.78], [-12.26, 10.3, 36.59], [-11.86, 11.86, 35.52], [-10.71, 10.71, 34.43], [-12.27, 10.31, 32.33], [-10.71, 10.7, 30.22], [-11.87, 11.85, 29.17], [-12.24, 10.28, 28.1], [-8.01, 9.98, 38.78], [-9.56, 9.56, 36.59], [-9.15, 11.12, 35.52], [-8.01, 9.98, 34.43], [-9.57, 9.57, 32.34], [-8.02, 9.99, 30.26], [-9.17, 11.14, 29.14], [-9.48, 9.58, 28.08], [-8.74, 12.68, 38.78], [-10.3, 12.27, 36.59], [-9.89, 13.83, 35.52], [-8.74, 12.68, 34.43], [-10.29, 12.26, 32.34], [-8.73, 12.68, 30.22], [-9.88, 13.84, 29.17], [-10.38, 12.35, 28.12], [-9.97, 8.01, 38.78], [-7.59, 11.53, 36.59], [-11.12, 9.16, 35.52], [-9.97, 8.01, 34.43], [-7.6, 11.55, 32.34], [-9.99, 8.02, 30.23], [-11.1, 9.14, 29.09], [-7.61, 11.45, 28.08], [-7.27, 7.27, 38.78], [-8.82, 6.86, 36.59], [-8.42, 8.42, 35.52], [-7.27, 7.27, 34.43], [-8.83, 6.87, 32.34], [-7.26, 7.28, 30.26], [-8.41, 8.42, 29.17], [-8.79, 6.83, 28.15], [-4.57, 6.54, 38.78], [-6.12, 6.12, 36.59], [-5.71, 7.68, 35.52], [-4.57, 6.54, 34.43], [-6.12, 6.13, 32.34], [-4.57, 6.54, 30.2], [-5.71, 7.68, 29.12], [-6.19, 6.11, 28.09], [-1.86, 5.8, 38.78], [-3.42, 5.39, 36.59], [-3.01, 6.94, 35.52], [-1.86, 5.8, 34.43], [-3.44, 5.41, 32.35], [-1.89, 5.79, 30.26], [-3.0, 6.95, 29.11], [-3.43, 5.4, 28.1], [-5.3, 9.24, 38.78], [-6.86, 8.83, 36.59], [-6.45, 10.38, 35.52], [-5.3, 9.24, 34.43], [-6.87, 8.84, 32.35], [-5.31, 9.23, 30.25], [-6.45, 10.38, 29.17], [-6.88, 8.85, 28.12], [-2.6, 8.5, 38.78], [-4.15, 8.09, 36.59], [-3.75, 9.65, 35.52], [-2.6, 8.5, 34.43], [-4.16, 8.09, 32.34], [-2.58, 8.48, 30.25], [-3.74, 9.64, 29.24], [-4.14, 8.16, 28.09], [-3.83, 3.83, 38.78], [-1.45, 7.35, 36.59], [-4.97, 4.98, 35.52], [-3.83, 3.83, 34.43], [-1.46, 7.36, 32.34], [-3.82, 3.86, 30.26], [-4.98, 4.97, 29.11], [-1.39, 7.29, 28.14], [-1.13, 3.1, 38.78], [-2.68, 2.68, 36.59], [-2.27, 4.24, 35.52], [-1.13, 3.1, 34.43], [-2.69, 2.7, 32.36], [-1.14, 3.11, 30.25], [-2.27, 4.24, 29.12], [-2.72, 2.64, 28.14], [1.58, 2.36, 38.78], [0.02, 1.94, 36.59], [0.43, 3.5, 35.52], [1.58, 2.36, 34.43], [0.0, 1.97, 32.36], [1.56, 2.33, 30.29], [0.42, 3.49, 29.2], [0.02, 1.94, 28.1], [0.84, 5.06, 38.78], [-0.71, 4.65, 36.59], [-0.31, 6.21, 35.52], [0.84, 5.06, 34.43], [-0.73, 4.66, 32.36], [0.85, 5.06, 30.31], [-0.3, 6.2, 29.28], [-0.67, 4.69, 28.14], [-0.39, 0.39, 38.78], [1.99, 3.91, 36.59], [-1.53, 1.54, 35.52], [-0.39, 0.39, 34.43], [1.99, 3.91, 32.36], [-0.36, 0.41, 30.29], [-1.52, 1.55, 29.2], [1.98, 3.93, 28.27], [-13.41, 11.45, 38.78], [-11.04, 14.97, 36.59], [-14.56, 12.6, 35.52], [-13.41, 11.45, 34.43], [-11.03, 14.98, 32.36], [-13.42, 11.45, 30.24], [-14.57, 12.6, 29.13], [-11.09, 14.93, 28.14], [-11.45, 13.42, 38.78], [-13.0, 13.0, 36.59], [-12.59, 14.56, 35.52], [-11.45, 13.42, 34.43], [-13.01, 13.0, 32.36], [-11.44, 13.41, 30.3], [-12.6, 14.57, 29.27], [-12.96, 13.06, 28.14]], "largest_force_eV_per_A": 0.054}, "notes_on_the_results": {"warnings": ["The Fermi level has reached r²SCAN's own conduction band, whose carriers hold it back, so the barriers are less sure. The edges are read just behind the relaxed atoms.", "A negative barrier's size isn't reliable, since the edges were corrected after the charge had settled, and the k-mesh misses the band's extremum. It means that there is little or no barrier, and that the other is about the gap."]}, "run_times": ["structure search with the learned potential PET-MAD and D3 (254 atoms): 467 s on 16 vCPUs (AMD EPYC).", "r²SCAN+rVV10 potentials and edges of a bulk crystal in our DFT code (6 atoms): 4 s on 16 vCPUs (AMD EPYC).", "HSE06 band edges of a bulk crystal in our DFT code (6 atoms): 16 s on 16 vCPUs (AMD EPYC).", "r²SCAN+rVV10 relaxation of a slab in our DFT code, 5 runs (126 to 254 atoms): 224 to 3,818 s each on 16 vCPUs (AMD EPYC, Intel Xeon).", "r²SCAN+rVV10 single point of a slab in our DFT code, 2 runs (254 atoms): 457 to 733 s each on 60 vCPUs (Intel Xeon).", "r²SCAN+rVV10 single point of a slab in our DFT code, 3 runs (126 to 128 atoms): 128 to 233 s each on 16 vCPUs (AMD EPYC, Intel Xeon)."]}